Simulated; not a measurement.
{"formula": "MnRu4Al3", "space_group": "P4/mmm", "property": "magnetocrystalline anisotropy and orbital moments", "method": {"name": "r²SCAN with spin–orbit coupling, in the projected form, by second variation, summed by tetrahedra", "program": "dft", "known_error": "On 20 ferromagnetic metals in our tests, given their measured structures and orders, it had the measured easy direction for 16 and the anisotropy constant within a factor of two for 10, but another order can reverse its sign. r²SCAN has no unique form for spins that can tilt. On 60 random magnets with small cells, in the DFT code but with smearing, older PAW data and coarser k-meshes, the spin–orbit part in its multicollinear form, which we trust less, differed from the projected form's by a median of 21%, and had the other sign for 6. In the projected form, second variation came within 10% of self-consistent runs for 56 of the 58 of those that had both."}, "notes": ["In the calculated order, spins are opposed in half of the Mn–Mn pairs at 4.21 Å and in 2/3 at 5.95 Å. The real crystal's pattern can be another.", "The anisotropy is for 0 K, and includes the dipolar energy. We haven't tested the orbital moments against measurements.", "The remaining notes are on the crystal's structure and ground state.", "r²SCAN can give a metal moments that are too large, or that the real one lacks, and can choose the wrong order."], "structure": {"cell": {"a": 4.207, "c": 5.962}, "sites": [["Mn", "1a", 0, 0, 0], ["Ru", "4i", 0, 0.5, 0.2486], ["Al", "1b", 0, 0, 0.5], ["Al", "1c", 0.5, 0.5, 0], ["Al", "1d", 0.5, 0.5, 0.5]], "relaxed_in": "r²SCAN", "starting_structure": "a guess, made by putting other elements into another crystal's structure, and relaxing or resizing it with learned potentials"}, "values": {"anisotropy_constant_MJ_per_m3": 0.077, "anisotropy_energy_meV_per_magnetic_atom": 0.051, "easy_axis": "b", "hard_axis": "a", "direction_is_clear_of_the_k_point_error": false, "orbital_moments_μB": {"spins along b": {"Mn": 0.016, "Ru": 0.014}, "spins along c": {"Mn": 0.023, "Ru": 0.014}}}, "ground_state": {"method": "r²SCAN", "program": "dft", "energy_above_hull_meV_per_atom": 0, "magnetic_order": "antiferromagnetic"}, "notes_on_the_results": {"notes": ["Spin–orbit coupling is added to the collinear state by second variation. In r²SCAN the spin moments within atomic spheres are Mn ±2.97; Ru ±0.14 and 0.00 μB.", "The easiest direction comes out as b. Spins along c cost 0.051 meV per magnetic atom more, and along a, the hardest, 0.076. The barrier between the first two is K = 0.077 MJ/m³, to within about 0.064 from the k-points and how they are summed. K is too near its error, so which direction is easier isn't settled. The order has less symmetry than the crystal, and this is for the domain whose spins are reversed by the shortest step along b and kept by that along a.", "In meV per magnetic atom, the energy along c less that along b is made of +0.0132 from spin–orbit coupling in second variation with smearing, +0.0565 from removing the smearing and −0.0187 from the dipolar fields between the atoms (without a sample's shape). Half the change in each element's spin–orbit energy is Mn +0.0096, Ru +0.0111, Al +0.0005. That splits what two elements cause together equally between them, and would add up to the first part if second order were exact. Here the shares add up to +0.0211, which is far from it, so they are at best a rough guide to which element causes the anisotropy.", "Orbital moments are means over a site's atoms, projected on orthogonalised (Löwdin) atomic orbitals, in second variation, and positive where parallel to the atom's spin.", "The dipolar part is summed over the spin density of the run without spin–orbit coupling. It leaves out each atom's field on itself, taking an atom to be all the points that lie nearest to it.", "In its projected form, r²SCAN sees the spin density only along the direction that is being tested, so a tilt of the spins away from that direction has no exchange field.", "By the DFT code's own check, second variation's spin–orbit part may be off even in sign, through terms of higher order in the coupling or too coarse a k-mesh.", "The finest k-mesh has 2,000 points. The directions' energies are summed on it by tetrahedra, which have no smearing but converge more slowly with the k-mesh. The density, the spin and orbital moments and the elements' shares have a Gaussian smearing of 0.1 eV. The PAW data and the cutoff, of 528 eV, are the defaults of the DFT code."]}, "run_times": {"this_property": ["r²SCAN single point (16 atoms, 250 k-points, spin-polarised): 29 s on 8 vCPUs (Intel Xeon).", "NumPy and SciPy, dipolar sum over the spin density: 9 s on 8 vCPUs (Intel Xeon).", "r²SCAN single point with force-theorem magnetic anisotropy, continued from the converged state (16 atoms, 250 k-points, 2,000-point k-mesh for the non-self-consistent bands, spin-polarised): 6.2 min on 8 vCPUs (Intel Xeon).", "Together these used 55 vCPU-minutes."]}}